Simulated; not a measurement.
{"series": "Rh in place of W at the dislocations of W", "what_changes": "the dislocation", "about": "These values are gathered from the members' own records, and the series may have further members that aren't given here. A pair of members is compared in the methods that have both. The methods disagree on it if two put it in opposite orders, each by more than any stated margin, and it's otherwise too close to tell if one is within that margin. Signs are counted likewise. A percentage is null where the mean size is within the margin. Agreement between methods doesn't show that they're right.", "quantities": [{"quantity": "the binding energy at the best place found, in eV (positive for attraction)", "methods_and_checks": ["Plane-wave PAW DFT, on periodic arrays of dislocations 1 to 4 nm apart. PBEsol relaxed the structures, or RPBE those of Fe, Co and Ni, and the other methods are single points. This kind of calculation narrowly missed its check against measurements. r²SCAN gave 9 of 13 bindings within a factor of 1.5 (median error 18%), while H in Al, N in Fe, O in Ta and Ag in Al were 36 to 70% too weak. Differences between like cases had 13 of 16 signs right, but a median error of 53%, where 50% was allowed. That covers only the hosts Al, Fe, Ni, Cu, Ag, Ta and W."], "members": [{"member": "1/2⟨111⟩ 71° mixed dislocation", "PBEsol": 1.28, "r²SCAN": 1.3, "RPBE": 1.18}, {"member": "1/2⟨111⟩ edge dislocation", "PBEsol": 1.48, "r²SCAN": 1.63, "RPBE": 1.42}, {"member": "1/2⟨111⟩ screw dislocation", "PBEsol": 1.13, "r²SCAN": 1.12, "RPBE": 1.06}, {"member": "⟨100⟩ edge dislocation", "PBEsol": 1.89, "r²SCAN": 1.97, "RPBE": 1.78}], "agreement": {"margin": 0.03, "all methods": {"on_each_member's_sign": {"agree": 4, "disagree": 0}, "on_each_pair's_order": {"agree": 6, "disagree": 0}}, "r²SCAN against PBEsol": {"on_each_member's_sign": {"agree": 4, "disagree": 0}, "on_each_pair's_order": {"agree": 6, "disagree": 0}, "mean_difference": 0.06, "mean_absolute_difference_as_percent_of_the_mean_size": 4.5, "mean_absolute_difference_in_changes_between_members_as_percent_of_their_mean_size": 21.8}, "RPBE against PBEsol": {"on_each_member's_sign": {"agree": 4, "disagree": 0}, "on_each_pair's_order": {"agree": 6, "disagree": 0}, "mean_difference": -0.085, "mean_absolute_difference_as_percent_of_the_mean_size": 5.9, "mean_absolute_difference_in_changes_between_members_as_percent_of_their_mean_size": 7.3}}}]}